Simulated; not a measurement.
{"formula": "Rb2UB2O7", "space_group": "C2/c", "property": "orbital make-up of the electronic states", "method": {"name": "r²SCAN, with Löwdin's projections of the states", "program": "our DFT code", "known_error": "In our tests on 61 crystals, our DFT code and VASP agreed within 0.05 eV on a centre and 1 point on a share nine times in ten, but another choice of orbitals often changes a share by 10 to 60% of itself, and typically moves a centre by 0.1 eV, or by 0.3 for an early metal's d and 0.7 for a metal's p."}, "notes": ["Our DFT code projects the states on free atoms' orbitals, made orthogonal by Löwdin's method, and our own script averages over energy, so counts and shares are approximate.", "A shell's centre is the mean energy of the middle 80% of its filled states, over all its element's atoms, and its marks are the means around their 10% and 90% points. Its count includes its share of the bonds, so a formally empty shell has one too.", "What a shell has below the lowest energy that is counted, as in the 2s bands of N, O and F, is left out, so its count can be short.", "Energies are from the valence-band top, and states are counted down to −12 eV, or −17 for Rb 4p. A shell may have gaps between its marks, so its centre is a mean and needn't be a level. Weight in a distant band can pull a mark far out, and the centre too.", "In reality the 5f states of U are much changed by spin–orbit coupling and by correlation, which are left out, so their figures are only a rough guide.", "The shares of the highest filled and the lowest empty state are means over any states that are degenerate with them. Those within 0.3 eV can differ, since a flatter band nearby can outweigh that state.", "The rest of the states lies in shells that aren't named, such as most elements' outer s, or in no orbital, as between the atoms. Most metals' empty p shells aren't projected on, so their neighbours' counts and shares take in part of that weight.", "The d shell of U is wide enough to take in part of the neighbours' states, so its weight in the filled states can be too high.", "These states are calculated without spin–orbit coupling, which would split Rb 4p.", "The remaining notes are on the crystal's structure and ground state.", "Where empty 5f levels set the gap, that in r²SCAN can be far narrower than a hybrid functional's, and we haven't tested it against measurement.", "With spin–orbit coupling a gap in r²SCAN is usually too narrow, so it needn't be nearer the real one than the gap without."], "structure": {"cell": {"a": 12.62, "b": 5.249, "c": 12.735, "beta": 114.55}, "sites": [["Rb", "8f", 0.1034, 0.2202, 0.6548], ["U", "4c", 0.25, 0.25, 0], ["B", "8f", 0.0815, 0.2541, 0.3553], ["O", "4e", 0, 0.1574, 0.25], ["O", "8f", 0.1119, 0.4969, 0.8683], ["O", "8f", 0.1265, 0.0778, 0.4416], ["O", "8f", 0.1952, 0.3149, 0.111]], "relaxed_in": "r²SCAN", "starting_structure": "a guess, made by putting other elements into another crystal's structure, and relaxing or resizing it with learned potentials"}, "values": {"filled_shells": {"Rb 4p": {"electrons_per_atom": 6.0, "centre_eV": -8.6, "lower_mark_eV": -8.7, "upper_mark_eV": -8.4}, "U 6d": {"electrons_per_atom": 1.7, "centre_eV": -3.26, "lower_mark_eV": -5.7, "upper_mark_eV": -1.6}, "U 5f": {"electrons_per_atom": 2.5, "centre_eV": -1.61, "lower_mark_eV": -3.5, "upper_mark_eV": -0.3}, "B 2p": {"electrons_per_atom": 1.1, "centre_eV": -4.24, "lower_mark_eV": -7.2, "upper_mark_eV": -2.2}, "O 2p": {"electrons_per_atom": 4.7, "centre_eV": -2.32, "lower_mark_eV": -5.4, "upper_mark_eV": -0.5}}, "shares_within_0.3_eV_of_the_valence_band_top_percent": {"O 2p": 85, "U 5f": 9, "U 6d": 1, "the rest": 5}, "shares_within_0.3_eV_of_the_conduction_band_bottom_percent": {"U 5f": 98, "O 2p": 1}, "shares_of_the_highest_filled_state_percent": {"O 2p": 91, "U 5f": 4, "the rest": 4}, "shares_of_the_lowest_empty_state_percent": {"U 5f": 100}}, "ground_state": {"method": "r²SCAN", "program": "our DFT code", "energy_above_hull_meV_per_atom": 0, "magnetic_order": "none"}, "notes_on_the_results": {"notes": ["The highest energy at which Rb 4p holds most of the states is −8.45 eV, and the next band begins 0.55 eV above that."]}, "run_times": {"this_property": ["Our DFT code, r²SCAN single point with density of states (24 atoms, 6×6×6 k-mesh, 12×12×12 k-mesh for the density of states): 3.5 min on 16 vCPUs (Intel Xeon)."]}}